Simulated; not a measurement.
{"material": "I-42d CdSnP₂(100) on C2/c Ba₂ZnO₃(001)", "family": "junctions of semiconductors and insulators", "design": {"substrate": "Ba2ZnO3", "film": "CdSnP2", "fit": 1}, "method": "One abrupt interface between two stoichiometric slabs in vacuum, at 0 K, with the film strained to the substrate. Indices are on the axes of each space group's standard setting. Each crystal was relaxed beforehand in r²SCAN+rVV10 in VASP. The learned potential PET-MAD ranked its faces and endings, and with D3 chose the arrangement, and but for magnetic metals and some other magnets set the film's thinning and inner displacements and each slab's far face, which DFT holds as they are. r²SCAN+rVV10 in our DFT code (PAW, 480 eV, dipole correction) relaxed up to 6 Å on each side of the interface, and the same atoms of each slab alone, for up to three pairs of endings. The values are those of the pair with the highest work of separation less the cost of its two cuts, which is the potential's less what the bare slabs gain in DFT. Band edges are those of the unstrained bulk crystals in HSE06, plus any spin–orbit shift from r²SCAN in VASP, lined up by the atoms' potentials in each slab's middle, and followed to the interface along any field there.", "check_against_measurements": {"summary": "The valence offsets were compared with published measurements on 103 pairs, whatever face was measured, and the conduction offsets on 40, many of them derived from measured gaps. They were 0.91 and 0.93 eV off (root mean square). Half of the valence offsets were within 0.38 eV, but 19 missed by over 1 eV, and the worst by 3.9 eV. Sorted afterwards, those with a face that is said to be made neutral by a partly filled plane, or with a warning of a field, did no better than predicting no change, and those with a gap of over 6 eV were about 1.2 eV off. The work and the dipole are unchecked. About a fifth of the library was added after this comparison: most of its magnets, ordered alloys and semimetals, every crystal of over 24 atoms, and those with Pr, Nd or a noble gas.", "properties": {"valence offset": {"bar": "missed, with a mean error in a change of 0.92 eV, against a bar of 0.35 and 1.76 for predicting no change", "least_change_taken_as_resolved": "0.95 eV"}, "conduction offset": {"bar": "missed, with a mean error in a change of 0.70 eV, against a bar of 0.35 and 1.42 for predicting no change", "least_change_taken_as_resolved": "0.95 eV"}}}, "warnings": ["Nothing tests how far the two crystals would react in time, or whether this interface could be grown. Other faces, endings or oxygen contents can give very different values."], "caution": "Some of these results are doubtful; see the notes after them.", "substrate": {"formula": "Ba2ZnO3", "space_group": "C2/c", "lattice_lengths_A": [5.803, 11.328, 12.557], "face": "(001)", "cells_in_the_ending": 1, "outer_planes_before_relaxing": "O, Ba at 0.5 Å, BaO at 1.4 Å, Zn at 1.6 Å", "on_the_relaxed_bare_face": "each element's outermost atom lies at a depth of 0.0 Å for O, 0.3 Å for Ba and 1.3 Å for Zn", "hse06_gap_eV": 4.47, "r2scan_rvv10_gap_without_spin_orbit_coupling_eV": 3.44, "spin_orbit_coupling_included": true, "bare_ionisation_energy_eV": 5.21, "bare_electron_affinity_eV": 0.74}, "film": {"formula": "CdSnP2", "space_group": "I-42d", "lattice_lengths_A": [5.911, 5.911, 11.564], "face": "(100)", "cells_in_the_ending": 1, "outer_planes_before_relaxing": "P₂, Cd₂Sn₂ at 1.5 Å, P₄ at 3.0 Å (the cut goes through a plane of P₄, and leaves it partly filled, with P₂)", "on_the_relaxed_bare_face": "each element's outermost atom lies at a depth of 0.0 Å for P, 1.5 Å for Sn and 1.7 Å for Cd", "note": "The lattice lengths are the unstrained crystal's, and the bare levels the strained film's.", "hse06_gap_eV": 1.2, "r2scan_rvv10_gap_without_spin_orbit_coupling_eV": 0.82, "spin_orbit_coupling_included": true, "bare_ionisation_energy_eV": 5.45, "bare_electron_affinity_eV": 4.25}, "fit": "1 cell of CdSnP₂(100) on 2 of Ba₂ZnO₃(001), with [010] along [100], in 65.7 Å² and 136 atoms; the film is strained by −1.8% and −2.0% in the plane and +2.4% along its normal", "values": {"valence_offset_eV": 2.64, "conduction_offset_eV": -0.63, "work_of_separation_J_per_m2": 0.82, "shortest_distance_across_A": 1.68, "interface_dipole_eV": 2.89, "alignment": "straddling (type I), with the lower conduction edge in CdSnP₂ and the higher valence edge in CdSnP₂"}, "standard_errors": {}, "definitions": {"valence_offset_eV": "The film's valence edge less the substrate's.", "conduction_offset_eV": "The film's conduction edge less the substrate's.", "work_of_separation_J_per_m2": "The energy to part the interface into two relaxed slabs, with the film still strained.", "shortest_distance_across_A": "The shortest distance between an atom of the substrate and one of the film.", "interface_dipole_eV": "How far joining raises the film's levels against the substrate's, from where a common vacuum level puts them."}, "search": ["the learned potential PET-MAD, with D3's dispersion, relaxed 32 placings, and has a work of separation of 0.84 J/m² for this one", "Ba₂ZnO₃ ends, before relaxing and in one cell of its face, in O, Ba at 0.5 Å, BaO at 1.4 Å, Zn at 1.6 Å", "CdSnP₂ ends, before relaxing and in one cell of its face, in P₂, Cd₂Sn₂ at 1.5 Å, P₄ at 3.0 Å (the cut goes through a plane of P₄, and leaves it partly filled, with P₂)"], "other_endings": [], "bonding": "shortest distance across 1.68 Å (P–O, the film's atom first); contacts within 1.17 times their covalent radii and 0.7 Å of both atoms' shortest: P–O 1.5 per nm² at 1.68 Å, Cd–O 1.5 per nm² at 2.22 Å, P–Ba 3.0 per nm² at 3.11–3.47 Å, Sn–Ba 3.0 per nm² at 3.55–3.90 Å", "structure": {"cell_A": [[5.803, 0.0, 0.0], [0.0, 11.328, 0.0], [0.0, 0.0, 57.6]], "symbols": "O Ba O Ba Zn O O Zn Ba O Ba O O Ba O Ba Zn O O Zn Ba O Ba O O Ba O Ba Zn O O Zn Ba O Ba O O Ba O Ba Zn O O Zn Ba O Ba O O Ba O Ba Zn O O Zn Ba O Ba O O Ba O Ba Zn O O Zn Ba O Ba O P P Cd Cd Sn Sn P P P P Cd Cd Sn Sn P P P P Cd Cd Sn Sn P P P P Cd Cd Sn Sn P P P P Cd Cd Sn Sn P P P P Cd Cd Sn Sn P P P P Cd Cd Sn Sn P P P P Cd Cd Sn Sn P P", "substrate_atoms": 72, "positions_from_the_learned_potential_A": [[0.7, 4.36, 7.27], [3.18, 4.28, 7.58], [2.92, 1.95, 8.43], [0.33, 2.32, 8.64], [3.25, 0.02, 8.6], [4.91, 11.28, 9.72], [4.86, 4.57, 9.76], [0.7, 11.31, 10.84], [3.59, 2.31, 11.03], [0.96, 1.92, 11.24], [0.69, 4.48, 11.95], [3.44, 4.55, 12.48], [3.75, 1.12, 13.35], [0.7, 1.18, 13.86], [0.4, 3.73, 14.58], [3.6, 3.34, 14.83], [0.69, 5.64, 14.96], [2.33, 5.63, 16.05], [2.33, 1.08, 16.05], [3.97, 5.64, 17.14], [1.06, 3.34, 17.27], [4.26, 3.73, 17.52], [3.96, 1.18, 18.24], [0.92, 1.12, 18.75], [1.23, 4.55, 19.61], [3.98, 4.46, 20.13], [3.71, 1.94, 20.87], [1.07, 2.35, 21.05], [3.92, 0.02, 21.21], [5.49, 11.31, 22.37], [5.58, 4.53, 22.33], [1.36, 0.17, 23.36], [4.38, 2.29, 23.56], [1.77, 2.02, 23.65], [1.5, 4.3, 24.64], [4.3, 4.45, 24.98], [3.61, 10.02, 7.27], [0.28, 9.94, 7.58], [0.01, 7.61, 8.43], [3.23, 7.99, 8.64], [0.35, 5.69, 8.6], [2.01, 5.61, 9.72], [1.96, 10.24, 9.76], [3.6, 5.65, 10.84], [0.68, 7.97, 11.03], [3.86, 7.58, 11.24], [3.59, 10.14, 11.95], [0.54, 10.21, 12.48], [0.85, 6.78, 13.35], [3.6, 6.84, 13.86], [3.3, 9.39, 14.58], [0.7, 9.0, 14.83], [3.59, 11.31, 14.96], [5.23, 11.3, 16.05], [5.23, 6.74, 16.05], [1.07, 11.31, 17.14], [3.96, 9.0, 17.27], [1.36, 9.39, 17.52], [1.06, 6.84, 18.24], [3.82, 6.78, 18.75], [4.13, 10.21, 19.61], [1.03, 10.13, 20.11], [0.89, 7.56, 20.85], [3.94, 7.95, 21.0], [1.06, 5.64, 21.29], [2.59, 5.62, 22.56], [2.57, 10.31, 22.3], [4.36, 5.7, 23.47], [1.38, 7.95, 23.51], [4.77, 7.6, 23.41], [4.15, 9.89, 24.28], [1.06, 10.33, 24.98], [5.69, 4.45, 50.33], [4.13, 2.92, 50.24], [1.4, 10.23, 48.42], [5.12, 6.23, 48.63], [1.93, 3.71, 48.83], [5.24, 0.97, 48.85], [0.52, 2.47, 47.16], [3.48, 11.12, 47.37], [3.17, 5.34, 47.33], [0.39, 8.16, 47.33], [4.73, 3.92, 45.81], [1.95, 1.04, 45.72], [4.72, 9.59, 45.81], [1.85, 6.75, 45.78], [3.31, 8.15, 44.34], [0.45, 5.32, 44.28], [0.38, 10.99, 44.28], [3.32, 2.49, 44.22], [1.86, 9.56, 42.76], [4.77, 6.76, 42.76], [1.86, 3.92, 42.76], [4.77, 1.06, 42.76], [0.41, 2.49, 41.31], [3.35, 10.99, 41.25], [3.28, 5.32, 41.25], [0.42, 8.15, 41.19], [4.77, 3.89, 39.74], [1.86, 1.09, 39.74], [4.76, 9.58, 39.74], [1.86, 6.73, 39.74], [3.31, 8.15, 38.28], [0.45, 5.32, 38.22], [0.38, 10.99, 38.23], [3.32, 2.49, 38.17], [1.86, 9.56, 36.71], [4.77, 6.76, 36.71], [1.86, 3.92, 36.71], [4.77, 1.06, 36.71], [0.41, 2.49, 35.26], [3.35, 10.99, 35.2], [3.28, 5.32, 35.2], [0.42, 8.15, 35.14], [4.77, 3.89, 33.69], [1.86, 1.09, 33.69], [4.76, 9.58, 33.68], [1.86, 6.73, 33.68], [3.31, 8.15, 32.23], [0.45, 5.32, 32.17], [0.38, 10.99, 32.17], [3.32, 2.49, 32.11], [1.93, 9.62, 30.71], [4.65, 6.65, 30.65], [1.87, 3.87, 30.62], [4.83, 1.16, 30.65], [0.23, 2.74, 29.1], [3.43, 11.01, 29.18], [3.23, 5.26, 29.04], [0.39, 8.18, 29.33], [4.68, 5.57, 26.84], [1.58, 0.89, 28.07], [4.77, 9.44, 27.75], [1.48, 6.57, 27.77], [3.29, 7.77, 26.45], [0.26, 11.2, 26.16]], "relaxed_positions_A": [[0.7, 4.36, 7.27], [3.18, 4.28, 7.58], [2.92, 1.95, 8.43], [0.33, 2.32, 8.64], [3.25, 0.02, 8.6], [4.91, 11.28, 9.72], [4.86, 4.57, 9.76], [0.7, 11.31, 10.84], [3.59, 2.31, 11.03], [0.96, 1.92, 11.24], [0.69, 4.48, 11.95], [3.44, 4.55, 12.48], [3.75, 1.12, 13.35], [0.7, 1.18, 13.86], [0.4, 3.73, 14.58], [3.6, 3.34, 14.83], [0.69, 5.64, 14.96], [2.33, 5.63, 16.05], [2.33, 1.08, 16.05], [3.97, 5.64, 17.14], [1.06, 3.34, 17.27], [4.26, 3.73, 17.52], [3.96, 1.18, 18.24], [0.92, 1.12, 18.75], [1.23, 4.55, 19.61], [3.98, 4.48, 20.16], [3.71, 1.95, 20.84], [1.07, 2.35, 21.06], [3.91, 0.04, 21.22], [5.5, 11.34, 22.36], [5.6, 4.54, 22.33], [1.35, 0.16, 23.37], [4.38, 2.29, 23.58], [1.79, 2.01, 23.64], [1.51, 4.29, 24.63], [4.37, 4.45, 24.96], [3.61, 10.02, 7.27], [0.28, 9.94, 7.58], [0.01, 7.61, 8.43], [3.23, 7.99, 8.64], [0.35, 5.69, 8.6], [2.01, 5.61, 9.72], [1.96, 10.24, 9.76], [3.6, 5.65, 10.84], [0.68, 7.97, 11.03], [3.86, 7.58, 11.24], [3.59, 10.14, 11.95], [0.54, 10.21, 12.48], [0.85, 6.78, 13.35], [3.6, 6.84, 13.86], [3.3, 9.39, 14.58], [0.7, 9.0, 14.83], [3.59, 11.31, 14.96], [5.23, 11.3, 16.05], [5.23, 6.74, 16.05], [1.07, 11.31, 17.14], [3.96, 9.0, 17.27], [1.36, 9.39, 17.52], [1.06, 6.84, 18.24], [3.82, 6.78, 18.75], [4.13, 10.21, 19.61], [1.01, 10.14, 20.12], [0.9, 7.57, 20.84], [3.92, 7.96, 21.01], [1.07, 5.65, 21.29], [2.61, 5.62, 22.54], [2.56, 10.31, 22.29], [4.38, 5.72, 23.47], [1.37, 7.94, 23.53], [4.77, 7.62, 23.39], [4.1, 9.9, 24.3], [1.07, 10.31, 24.98], [5.71, 4.44, 50.34], [4.14, 2.91, 50.24], [1.41, 10.22, 48.43], [5.13, 6.23, 48.63], [1.95, 3.71, 48.83], [5.25, 0.96, 48.85], [0.53, 2.47, 47.17], [3.5, 11.12, 47.37], [3.18, 5.33, 47.33], [0.4, 8.15, 47.33], [4.74, 3.91, 45.81], [1.96, 1.04, 45.72], [4.73, 9.58, 45.81], [1.86, 6.75, 45.78], [3.33, 8.15, 44.34], [0.46, 5.32, 44.28], [0.39, 10.98, 44.28], [3.33, 2.48, 44.22], [1.88, 9.55, 42.76], [4.78, 6.75, 42.76], [1.88, 3.91, 42.76], [4.78, 1.06, 42.76], [0.43, 2.48, 41.31], [3.36, 10.98, 41.25], [3.3, 5.32, 41.25], [0.43, 8.15, 41.19], [4.78, 3.89, 39.74], [1.88, 1.09, 39.74], [4.78, 9.57, 39.74], [1.88, 6.72, 39.74], [3.33, 8.15, 38.29], [0.46, 5.32, 38.22], [0.39, 10.98, 38.23], [3.33, 2.48, 38.17], [1.88, 9.55, 36.71], [4.78, 6.75, 36.71], [1.88, 3.91, 36.71], [4.78, 1.06, 36.71], [0.43, 2.48, 35.26], [3.36, 10.98, 35.2], [3.3, 5.32, 35.2], [0.43, 8.15, 35.14], [4.78, 3.89, 33.69], [1.88, 1.09, 33.69], [4.78, 9.57, 33.69], [1.88, 6.72, 33.69], [3.33, 8.15, 32.23], [0.46, 5.32, 32.17], [0.39, 10.98, 32.18], [3.33, 2.48, 32.11], [1.95, 9.62, 30.7], [4.64, 6.63, 30.66], [1.87, 3.86, 30.63], [4.85, 1.15, 30.67], [0.21, 2.73, 29.1], [3.44, 11.03, 29.17], [3.24, 5.22, 29.03], [0.39, 8.18, 29.35], [4.72, 5.6, 26.83], [1.58, 0.89, 28.08], [4.78, 9.44, 27.76], [1.5, 6.58, 27.79], [3.29, 7.78, 26.42], [0.26, 11.18, 26.16]], "largest_force_eV_per_A": 0.055}, "notes_on_the_results": {"known_limit": "Our DFT code often warns that a k-mesh, which is shifted off Γ, lacks the crystal's symmetry. For 107 bulk crystals with that warning, the HSE06 gaps were within 0.1 eV of VASP's. Its effect on the slabs is untested. ", "warnings": ["CdSnP₂'s bare levels, and so the dipole, are those of its partly filled plane, and may be far from a real surface's. So may the line-up, where the crystals hardly bond.", "The joined cell has rearranged, moving an atom of Cd in CdSnP₂ by 1.9 Å, and another search could end elsewhere."]}, "run_times": ["structure search with the learned potential PET-MAD and D3 (136 atoms): 319 s on 16 vCPUs (AMD EPYC).", "r²SCAN+rVV10 potentials and edges of a bulk crystal in our DFT code, 2 runs (8 to 24 atoms): 12 to 14 s each on 16 vCPUs (AMD EPYC).", "HSE06 band edges of a bulk crystal in our DFT code (24 atoms): 9 s on 60 vCPUs (AMD EPYC).", "HSE06 band edges of a bulk crystal in our DFT code (8 atoms): 9 s on 16 vCPUs (AMD EPYC).", "r²SCAN+rVV10 relaxation of a slab in our DFT code, 3 runs (64 to 136 atoms): 81 to 1,242 s each on 16 vCPUs (AMD EPYC, Intel Xeon).", "r²SCAN+rVV10 single point of a slab in our DFT code, 3 runs (64 to 136 atoms): 34 to 223 s each on 16 vCPUs (AMD EPYC, Intel Xeon)."]}